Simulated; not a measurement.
{"series": "Diffusion of Be along grain boundaries of Ir (fcc)", "what_changes": "the boundary", "about": "These values are gathered from the members' own records, and the series may have further members that aren't given here. A pair of members is compared in the methods that have both. The methods disagree on it if two put it in opposite orders, each by more than any stated margin, and it's otherwise too close to tell if one is within that margin. Signs are counted likewise. A percentage is null where the mean size is within the margin. Agreement between methods doesn't show that they're right.", "quantities": [{"quantity": "activation energy in the easiest direction, in eV", "methods_and_checks": ["r²SCAN forms and saddles in the DFT code, from a learned potential's search, with the other methods as single points on those structures, scaled to their own lattices. They're at 0 K, with one defect in a small periodic cell. Each activation energy counts from the lowest state in its own cell, so a boundary that binds the mover can have a higher one than the crystal and still carry more. H, B, C, N and O were made to travel only as interstitials. This sort missed its lab check, of activation energies in metals. Differences between guests in one metal were off by 0.41 eV, or 148% of their measured size. Differences between metals' self-diffusion were off by 0.50 eV, or 54% of their measured size. Most guests' measurements are of the triple product, which includes segregation, and were compared with the route's top over the guest in the perfect crystal. The median of three of our higher-energy boundaries stood for a polycrystal. Each was taken in its easiest direction, though a real polycrystal needs the harder ones too."], "members": [{"member": "Σ11 (113)[1-10] symmetric tilt boundary", "r²SCAN": 2.74, "PBEsol": 3.1, "RPBE": 2.6}, {"member": "Σ5 (210)[001] symmetric tilt boundary", "r²SCAN": 2.28, "PBEsol": 2.38, "RPBE": 2.1}, {"member": "Σ5 (310)[001] symmetric tilt boundary", "r²SCAN": 1.72, "PBEsol": 1.87, "RPBE": 1.65}], "agreement": {"margin": 0.05, "all methods": {"on_each_member's_sign": {"agree": 3, "disagree": 0}, "on_each_pair's_order": {"agree": 3, "disagree": 0}}, "PBEsol against r²SCAN": {"on_each_member's_sign": {"agree": 3, "disagree": 0}, "on_each_pair's_order": {"agree": 3, "disagree": 0}, "mean_difference": 0.203, "mean_absolute_difference_as_percent_of_the_mean_size": 9.1, "mean_absolute_difference_in_changes_between_members_as_percent_of_their_mean_size": 25.5}, "RPBE against r²SCAN": {"on_each_member's_sign": {"agree": 3, "disagree": 0}, "on_each_pair's_order": {"agree": 3, "disagree": 0}, "mean_difference": -0.13, "mean_absolute_difference_as_percent_of_the_mean_size": 5.8, "mean_absolute_difference_in_changes_between_members_as_percent_of_their_mean_size": 10.8}}}, {"quantity": "segregation energy of the lowest state, in eV (negative where it's bound)", "methods_and_checks": ["r²SCAN forms and saddles in the DFT code, from a learned potential's search, with the other methods as single points on those structures, scaled to their own lattices. They're at 0 K, with one defect in a small periodic cell. Each activation energy counts from the lowest state in its own cell, so a boundary that binds the mover can have a higher one than the crystal and still carry more. H, B, C, N and O were made to travel only as interstitials. This sort missed its lab check, of activation energies in metals. Differences between guests in one metal were off by 0.41 eV, or 148% of their measured size. Differences between metals' self-diffusion were off by 0.50 eV, or 54% of their measured size. Most guests' measurements are of the triple product, which includes segregation, and were compared with the route's top over the guest in the perfect crystal. The median of three of our higher-energy boundaries stood for a polycrystal. Each was taken in its easiest direction, though a real polycrystal needs the harder ones too."], "members": [{"member": "Σ11 (113)[1-10] symmetric tilt boundary", "r²SCAN": -0.25, "PBEsol": -0.26, "RPBE": -0.23}, {"member": "Σ5 (210)[001] symmetric tilt boundary", "r²SCAN": -1.12, "PBEsol": -1.24, "RPBE": -1.09}, {"member": "Σ5 (310)[001] symmetric tilt boundary", "r²SCAN": -0.93, "PBEsol": -1.0, "RPBE": -0.89}], "agreement": {"margin": 0.05, "all methods": {"on_each_member's_sign": {"agree": 3, "disagree": 0}, "on_each_pair's_order": {"agree": 3, "disagree": 0}}, "PBEsol against r²SCAN": {"on_each_member's_sign": {"agree": 3, "disagree": 0}, "on_each_pair's_order": {"agree": 3, "disagree": 0}, "mean_difference": -0.0667, "mean_absolute_difference_as_percent_of_the_mean_size": 8.7, "mean_absolute_difference_in_changes_between_members_as_percent_of_their_mean_size": 12.6}, "RPBE against r²SCAN": {"on_each_member's_sign": {"agree": 3, "disagree": 0}, "on_each_pair's_order": {"agree": 3, "disagree": 0}, "mean_difference": 0.03, "mean_absolute_difference_as_percent_of_the_mean_size": 3.9, "mean_absolute_difference_in_changes_between_members_as_percent_of_their_mean_size": 2.3}}}, {"quantity": "activation energy in the easiest direction less the perfect crystal's, in eV", "methods_and_checks": ["r²SCAN forms and saddles in the DFT code, from a learned potential's search, with the other methods as single points on those structures, scaled to their own lattices. They're at 0 K, with one defect in a small periodic cell. Each activation energy counts from the lowest state in its own cell, so a boundary that binds the mover can have a higher one than the crystal and still carry more. H, B, C, N and O were made to travel only as interstitials. This sort missed its lab check, of activation energies in metals. Differences between guests in one metal were off by 0.41 eV, or 148% of their measured size. Differences between metals' self-diffusion were off by 0.50 eV, or 54% of their measured size. Most guests' measurements are of the triple product, which includes segregation, and were compared with the route's top over the guest in the perfect crystal. The median of three of our higher-energy boundaries stood for a polycrystal. Each was taken in its easiest direction, though a real polycrystal needs the harder ones too."], "members": [{"member": "Σ11 (113)[1-10] symmetric tilt boundary", "r²SCAN": -0.77, "PBEsol": -0.75, "RPBE": -0.69}, {"member": "Σ5 (210)[001] symmetric tilt boundary", "r²SCAN": -1.24, "PBEsol": -1.48, "RPBE": -1.19}, {"member": "Σ5 (310)[001] symmetric tilt boundary", "r²SCAN": -1.79, "PBEsol": -1.99, "RPBE": -1.64}], "agreement": {"margin": 0.05, "all methods": {"on_each_member's_sign": {"agree": 3, "disagree": 0}, "on_each_pair's_order": {"agree": 3, "disagree": 0}}, "PBEsol against r²SCAN": {"on_each_member's_sign": {"agree": 3, "disagree": 0}, "on_each_pair's_order": {"agree": 3, "disagree": 0}, "mean_difference": -0.14, "mean_absolute_difference_as_percent_of_the_mean_size": 12.1, "mean_absolute_difference_in_changes_between_members_as_percent_of_their_mean_size": 25.5}, "RPBE against r²SCAN": {"on_each_member's_sign": {"agree": 3, "disagree": 0}, "on_each_pair's_order": {"agree": 3, "disagree": 0}, "mean_difference": 0.0933, "mean_absolute_difference_as_percent_of_the_mean_size": 7.4, "mean_absolute_difference_in_changes_between_members_as_percent_of_their_mean_size": 9.8}}}, {"quantity": "activation energy of that mover's dilute flux in the easiest direction less the perfect crystal's, in eV (with the segregation energy counted)", "methods_and_checks": ["r²SCAN forms and saddles in the DFT code, from a learned potential's search, with the other methods as single points on those structures, scaled to their own lattices. They're at 0 K, with one defect in a small periodic cell. Each activation energy counts from the lowest state in its own cell, so a boundary that binds the mover can have a higher one than the crystal and still carry more. H, B, C, N and O were made to travel only as interstitials. This sort missed its lab check, of activation energies in metals. Differences between guests in one metal were off by 0.41 eV, or 148% of their measured size. Differences between metals' self-diffusion were off by 0.50 eV, or 54% of their measured size. Most guests' measurements are of the triple product, which includes segregation, and were compared with the route's top over the guest in the perfect crystal. The median of three of our higher-energy boundaries stood for a polycrystal. Each was taken in its easiest direction, though a real polycrystal needs the harder ones too."], "members": [{"member": "Σ11 (113)[1-10] symmetric tilt boundary", "r²SCAN": -1.02, "PBEsol": -1.01, "RPBE": -0.92}, {"member": "Σ5 (210)[001] symmetric tilt boundary", "r²SCAN": -2.36, "PBEsol": -2.71, "RPBE": -2.27}, {"member": "Σ5 (310)[001] symmetric tilt boundary", "r²SCAN": -2.72, "PBEsol": -2.98, "RPBE": -2.53}], "agreement": {"margin": 0.05, "all methods": {"on_each_member's_sign": {"agree": 3, "disagree": 0}, "on_each_pair's_order": {"agree": 3, "disagree": 0}}, "PBEsol against r²SCAN": {"on_each_member's_sign": {"agree": 3, "disagree": 0}, "on_each_pair's_order": {"agree": 3, "disagree": 0}, "mean_difference": -0.2, "mean_absolute_difference_as_percent_of_the_mean_size": 10.2, "mean_absolute_difference_in_changes_between_members_as_percent_of_their_mean_size": 21.2}, "RPBE against r²SCAN": {"on_each_member's_sign": {"agree": 3, "disagree": 0}, "on_each_pair's_order": {"agree": 3, "disagree": 0}, "mean_difference": 0.127, "mean_absolute_difference_as_percent_of_the_mean_size": 6.2, "mean_absolute_difference_in_changes_between_members_as_percent_of_their_mean_size": 5.9}}}]}